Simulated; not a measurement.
{"property": "segregation of a dopant, solute or vacancy to a planar fault", "host": "Ru", "host_structure": "hcp", "fault": "top of the slip by 1/3[-1 2 -1 0] on (1 0 -1 0)", "guest": "Ti on a site of Ru", "series": ["Guests on sites of Ru at the top of the slip by 1/3[-1 2 -1 0] on (1 0 -1 0) in hcp Ru"], "definition": "A segregation energy is that of the cell with the guest at a site, less that with it at the reference, 10.2 Å from the fault's middle. A negative one means that the fault binds the guest. The crystal has slipped by 0.40 of the vector, where its energy is highest, so a negative one lowers the barrier to slip.", "method": "r²SCAN, with plane waves and PAW, in a fixed periodic cell of 144 sites, in which the faults lie 21 Å apart and the guest 10.1 Å from its images. The learned potential PET-MAD, which knows no charge, relaxed 15 starts, with the guest or its neighbours pushed off each site. r²SCAN relaxed every atom, from each ideal site, keeping each start's symmetry, with each atomic plane's centre held sideways. The plane waves faded out smoothly about a cutoff of 450 eV, with Gaussian smearing of 0.2 eV, and energies are taken to zero width. It was relaxed on 4×4×1 k-points, and its energy is on 6×6×2. The DFT code's search for lower electronic states ran on each final structure, on the coarser mesh, and included magnetic ones. PBEsol and RPBE repeated the main sites as single points on r²SCAN's structures, at 360 and 360 eV. The structures were scaled by 0.996 for PBEsol and 1.011 for RPBE, which brings the pure host to that functional's own volume. There is no spin–orbit coupling, and no vibration or temperature. Neighbours are listed out to 3.22 Å, or to 1.22 times the nearest one's distance if that is more.", "known_errors": "These segregation energies haven't been checked against measurements. Wider or longer cells, or denser k-meshes, moved the energies of ten substitutional solutes in nonmagnetic elemental metals by 0.005 eV (5%) on average, and at most by 0.02. Larger cells weren't tried in compounds. A search with three times the starts and no symmetry changed one of 13 cases drawn at random, none of them an interstitial, by over 0.01 eV. That was Ni in TiN, by 0.06, which can leave its site in several directions. A metal's expansion is an estimate, corrected by the finer mesh's stress and a guessed stiffness, and can differ by 0.05 Å from its relaxed structure's.", "doubts": ["Some of these results are doubtful; see the notes after them."], "segregation_energy_on_the_site_nearest_the_fault's_middle_eV": {"r2SCAN": -0.466, "PBEsol": -0.462, "RPBE": -0.431}, "agreement": "The methods agree on the sign. They span 0.035, or 8% of their mean size.", "sites": [{"height_ang": -0.83, "segregation_energy_eV": {"r2SCAN": -0.466, "PBEsol": -0.462, "RPBE": -0.431}, "r2SCAN": {"without_the_guest": {"neighbours_ang": "1 Ru at 2.570, 4 Ru at 2.678, 2 Ru at 2.704, 2 Ru at 2.724, 2 Ru at 2.911, 2 Ru at 3.152", "bader_charge_e": 0.0}, "neighbours_ang": "1 Ru at 2.506, 3 Ru at 2.708, 2 Ru at 2.728, 1 Ru at 2.772, 1 Ru at 2.797, 1 Ru at 2.805, 2 Ru at 2.924, 2 Ru at 3.087", "move_off_the_site_ang": 0.08, "bader_charge_e": 1.47, "segregation_on_the_coarser_mesh_eV": -0.46}}, {"height_ang": -1.73, "segregation_energy_eV": {"r2SCAN": -0.41, "PBEsol": -0.392, "RPBE": -0.361}, "r2SCAN": {"without_the_guest": {"neighbours_ang": "1 Ru at 2.570, 2 Ru at 2.589, 2 Ru at 2.639, 4 Ru at 2.678, 2 Ru at 2.704", "bader_charge_e": 0.0}, "neighbours_ang": "1 Ru at 2.532, 2 Ru at 2.621, 1 Ru at 2.685, 3 Ru at 2.701, 1 Ru at 2.727, 1 Ru at 2.734, 2 Ru at 2.742", "move_off_the_site_ang": 0.07, "bader_charge_e": 1.43, "segregation_on_the_coarser_mesh_eV": -0.422}}, {"height_ang": -3.2, "segregation_energy_eV": {"r2SCAN": -0.171}, "r2SCAN": {"without_the_guest": {"neighbours_ang": "2 Ru at 2.589, 4 Ru at 2.647, 2 Ru at 2.704, 4 Ru at 2.725", "bader_charge_e": 0.01}, "neighbours_ang": "2 Ru at 2.587, 4 Ru at 2.679, 1 Ru at 2.704, 1 Ru at 2.711, 1 Ru at 2.726, 1 Ru at 2.731, 2 Ru at 2.780", "move_off_the_site_ang": 0.05, "bader_charge_e": 1.45, "segregation_on_the_coarser_mesh_eV": -0.185}}, {"height_ang": -8.68, "segregation_energy_eV": {"r2SCAN": -0.06}, "r2SCAN": {"without_the_guest": {"neighbours_ang": "6 Ru at 2.642, 2 Ru at 2.696, 4 Ru at 2.704", "bader_charge_e": 0.0}, "neighbours_ang": "4 Ru at 2.659, 2 Ru at 2.664, 2 Ru at 2.713, 2 Ru at 2.723, 2 Ru at 2.728", "move_off_the_site_ang": 0.0, "bader_charge_e": 1.45, "segregation_on_the_coarser_mesh_eV": -0.052}}, {"height_ang": 10.25, "role": "the reference", "stands_at_eV": 0.0, "r2SCAN": {"without_the_guest": {"neighbours_ang": "6 Ru at 2.642, 6 Ru at 2.705", "bader_charge_e": 0.0}, "neighbours_ang": "6 Ru at 2.658, 2 Ru at 2.721, 4 Ru at 2.729", "move_off_the_site_ang": 0.01, "bader_charge_e": 1.45}}], "relaxation_volume_at_the_reference_from_the_cell's_pressure_r2SCAN_ang3": 1.9, "clean_fault_r2SCAN": {"energy_mJ_per_m2": 1213, "expansion_along_the_normal_ang": 0.19, "volume_for_each_site_ang3": 13.62}, "perfect_crystal_r2SCAN": {"space_group": "P6_3/mmc (194)", "unstrained_cell_to_which_the_indices_refer": {"a_ang": 2.704, "b_ang": 2.704, "c_ang": 4.263, "alpha": 90.0, "beta": 90.0, "gamma": 120.0}, "bulk_modulus_at_fixed_shape_and_sites_GPa": 338}, "structures_r2SCAN": {"about": "The atoms are those nearest the guest, in Å from it, with z along the fault's normal.", "cell_ang": [[5.409, -8.525, 0.0], [5.409, 8.525, 0.0], [0.27, 0.0, 21.272]], "at_a_height_of_-0.83_ang": ["Ti 0.000 0.000 0.000", "Ru 0.238 0.000 2.495", "Ru 1.328 2.148 -0.977", "Ru 2.707 0.000 -0.069", "Ru 1.328 -2.148 -0.977", "Ru -1.368 2.151 -0.971", "Ru -1.368 -2.151 -0.971", "Ru -2.771 0.000 -0.080", "Ru -1.367 0.000 -2.440", "Ru 1.332 0.000 -2.469", "Ru -1.108 2.191 1.588", "Ru -1.108 -2.191 1.588", "Ru 1.605 2.108 1.583", "Ru 1.605 -2.108 1.583", "Ru -2.423 0.000 2.470", "Ru -0.021 2.120 -3.229", "Ru -0.021 -2.120 -3.229", "Ru 2.962 0.000 2.482", "Ru -0.028 4.247 -0.077", "Ru -0.028 -4.247 -0.077", "Ru 0.250 2.139 3.949", "Ru 0.250 -2.139 3.949", "Ru -3.799 -2.102 1.591", "Ru -3.799 2.102 1.591", "Ru 4.037 -2.140 -0.969", "Ru 4.037 2.140 -0.969", "Ru 4.036 0.000 -2.436", "Ru 2.686 2.131 -3.242", "Ru 2.686 -2.131 -3.242", "Ru -2.724 -2.130 -3.241"], "at_the_reference": ["Ti 0.000 0.000 0.000", "Ru 1.358 -2.144 0.788", "Ru 1.358 2.144 0.788", "Ru -1.358 -2.144 0.788", "Ru -1.358 2.144 0.788", "Ru 0.000 -2.150 -1.566", "Ru 0.000 2.150 -1.566", "Ru -1.369 0.000 -2.352", "Ru 1.369 0.000 -2.352", "Ru 1.356 0.000 2.368", "Ru 2.729 0.000 -0.004", "Ru -1.356 0.000 2.369", "Ru -2.729 0.000 -0.003", "Ru 2.701 -2.130 -1.555", "Ru 2.701 2.130 -1.555", "Ru -2.700 -2.131 -1.555", "Ru -2.700 2.131 -1.555", "Ru 0.000 -2.124 3.122", "Ru 0.000 2.124 3.122", "Ru 0.000 4.243 0.006", "Ru 0.000 -4.243 0.006", "Ru -1.352 -2.135 -3.896", "Ru -1.352 2.135 -3.896", "Ru 1.352 -2.135 -3.896", "Ru 1.352 2.135 -3.896", "Ru 4.058 -2.138 0.783", "Ru 4.058 2.138 0.783", "Ru 2.705 -2.133 3.135", "Ru 2.705 2.133 3.135", "Ru -2.704 -2.132 3.135"]}, "notes_on_the_results": {"doubts": ["The two farthest sites differ by 0.060 eV, or 13% of the largest energy near the fault, so the reference is that uncertain."]}, "run_times": ["r²SCAN relaxation of the perfect crystal, in the DFT code (2 atoms): 19 s on 8 vCPUs (AMD EPYC).", "r²SCAN single points of the perfect crystal, in the DFT code (18 atoms): 277 s on 8 vCPUs (AMD EPYC).", "r²SCAN relaxations and single points along a slip, in the DFT code (18 atoms): 1,127 s on 16 vCPUs (AMD EPYC).", "a search of a guest's sites and forms on the learned potential PET-MAD (144 atoms): 46 s on 16 vCPUs (AMD EPYC).", "r²SCAN runs of the wide cell without a guest, in the DFT code, 2 runs (144 atoms): 153 to 1,258 s each on 16 vCPUs (AMD EPYC).", "r²SCAN relaxation and single point of a guest at one site, in the DFT code, 5 runs (144 atoms): 3,723 to 4,961 s each on 16 vCPUs (AMD EPYC, Intel Xeon).", "PBEsol search for the perfect crystal's volume, in the DFT code (2 atoms): 7 s on 8 vCPUs (AMD EPYC).", "PBEsol single points on r²SCAN's structures, in the DFT code, 3 runs (144 atoms): 770 to 1,134 s each on 16 vCPUs (AMD EPYC).", "RPBE search for the perfect crystal's volume, in the DFT code (2 atoms): 9 s on 8 vCPUs (AMD EPYC).", "RPBE single points on r²SCAN's structures, in the DFT code, 3 runs (144 atoms): 590 to 1,289 s each on 16 vCPUs (AMD EPYC)."]}